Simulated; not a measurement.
{"material": "I-42d AgAlSe₂(101) on I4/mmm Bi₂O₂Se(112)", "family": "junctions of semiconductors and insulators", "design": {"substrate": "Bi2O2Se", "film": "AgAlSe2", "fit": 1}, "method": "One abrupt interface between two stoichiometric slabs in vacuum, at 0 K, with the film strained to the substrate. Indices are on the axes of each space group's standard setting. Each crystal was relaxed beforehand in r²SCAN+rVV10 in VASP. The learned potential PET-MAD ranked its faces and endings, and with D3 chose the arrangement, and but for magnetic metals and some other magnets set the film's thinning and inner displacements and each slab's far face, which DFT holds as they are. r²SCAN+rVV10 in our DFT code (PAW, 480 eV, dipole correction) relaxed up to 6 Å on each side of the interface, and the same atoms of each slab alone, for up to three pairs of endings. The values are those of the pair with the highest work of separation less the cost of its two cuts, which is the potential's less what the bare slabs gain in DFT. Band edges are those of the unstrained bulk crystals in HSE06, plus any spin–orbit shift, lined up by the atoms' potentials in each slab's middle, and followed to the interface along any field there. The spin–orbit shifts of Bi₂O₂Se are HSE06's own, on that build. They're how far the whole zone's edges move, against the mean potential, when the coupling is turned on. The spin–orbit shifts of AgAlSe₂ are from r²SCAN in VASP.", "check_against_measurements": {"summary": "The valence offsets were compared with published measurements on 103 pairs, whatever face was measured, and the conduction offsets on 40, many of them derived from measured gaps. They were 0.91 and 0.93 eV off (root mean square). Half of the valence offsets were within 0.38 eV, but 19 missed by over 1 eV, and the worst by 3.9 eV. Sorted afterwards, those with a face that is said to be made neutral by a partly filled plane, or with a warning of a field, did no better than predicting no change, and those with a gap of over 6 eV were about 1.2 eV off. The work and the dipole are unchecked. About a fifth of the library was added after this comparison: most of its magnets, ordered alloys and semimetals, every crystal of over 24 atoms, and those with Pr, Nd or a noble gas.", "properties": {"valence offset": {"bar": "missed, with a mean error in a change of 0.92 eV, against a bar of 0.35 and 1.76 for predicting no change", "least_change_taken_as_resolved": "0.95 eV"}, "conduction offset": {"bar": "missed, with a mean error in a change of 0.70 eV, against a bar of 0.35 and 1.42 for predicting no change", "least_change_taken_as_resolved": "0.95 eV"}}}, "known_limit": "Our DFT code often warns that a k-mesh, which is shifted off Γ, lacks the crystal's symmetry. For 107 bulk crystals with that warning, the HSE06 gaps were within 0.1 eV of VASP's. Its effect on the slabs is untested.", "warnings": ["Nothing tests how far the two crystals would react in time, or whether this interface could be grown. Other faces, endings or oxygen contents can give very different values."], "caution": "Some of these results are doubtful; see the notes after them.", "substrate": {"formula": "Bi2O2Se", "space_group": "I4/mmm", "lattice_lengths_A": [3.884, 3.884, 12.224], "face": "(112)", "cells_in_the_ending": 1, "outer_planes_before_relaxing": "Bi, O₂Se at 0.7 Å, Bi at 1.5 Å, Bi at 2.5 Å", "on_the_relaxed_bare_face": "each element's outermost atom lies at a depth of 0.0 Å for Bi, 0.4 Å for O and 0.4 Å for Se", "hse06_gap_eV": 0.86, "r2scan_rvv10_gap_without_spin_orbit_coupling_eV": 0.85, "spin_orbit_coupling_included": true, "bare_ionisation_energy_eV": 5.27, "bare_electron_affinity_eV": 4.41}, "film": {"formula": "AgAlSe2", "space_group": "I-42d", "lattice_lengths_A": [5.976, 5.976, 10.875], "face": "(101)", "cells_in_the_ending": 1, "outer_planes_before_relaxing": "Ag, Se at 0.7 Å, Ag at 1.3 Å, Se at 2.2 Å", "on_the_relaxed_bare_face": "each element's outermost atom lies at a depth of 0.0 Å for Se, 0.6 Å for Ag and 2.1 Å for Al", "note": "The lattice lengths are the unstrained crystal's, and the bare levels the strained film's.", "hse06_gap_eV": 2.31, "r2scan_rvv10_gap_without_spin_orbit_coupling_eV": 1.78, "spin_orbit_coupling_included": true, "bare_ionisation_energy_eV": 6.21, "bare_electron_affinity_eV": 3.89}, "fit": "3 cells of AgAlSe₂(101) on 3 of Bi₂O₂Se(112), with [11-1] along [11-1], in 110.4 Å² and 231 atoms; the film is strained by +3.3% and −3.9% in the plane and +0.4% along its normal", "values": {"valence_offset_eV": 0.02, "conduction_offset_eV": 1.48, "work_of_separation_J_per_m2": 0.6, "shortest_distance_across_A": 2.37, "interface_dipole_eV": 0.96, "alignment": "between types I and II, as the two valence edges are nearly level"}, "standard_errors": {}, "definitions": {"valence_offset_eV": "The film's valence edge less the substrate's.", "conduction_offset_eV": "The film's conduction edge less the substrate's.", "work_of_separation_J_per_m2": "The energy to part the interface into two relaxed slabs, with the film still strained.", "shortest_distance_across_A": "The shortest distance between an atom of the substrate and one of the film.", "interface_dipole_eV": "How far joining raises the film's levels against the substrate's, from where a common vacuum level puts them."}, "search": ["the learned potential PET-MAD, with D3's dispersion, relaxed 32 placings of 2 pairs of endings, and has a work of separation of 0.60 J/m² for this one", "Bi₂O₂Se ends, before relaxing and in one cell of its face, in Bi, O₂Se at 0.7 Å, Bi at 1.5 Å, Bi at 2.5 Å", "AgAlSe₂ ends, before relaxing and in one cell of its face, in Ag, Se at 0.7 Å, Ag at 1.3 Å, Se at 2.2 Å"], "other_endings": ["in the same DFT with AgAlSe₂ ending in Se, Al at 0.5 Å, Se at 1.1 Å, Al at 1.8 Å, which ranks 0.04 J/m² behind: valence offset +0.34 eV, conduction offset +1.79 eV, dipole +1.45 eV and work of separation 0.61 J/m², with a bare ionisation energy of 6.38 eV for AgAlSe₂ and Al–O nearest across (its joined cell's furthest atom, of Se, moved 0.86 Å; less sure, for a field in a slab)"], "bonding": "shortest distance across 2.37 Å (Ag–O, the film's atom first); contacts within 1.17 times their covalent radii and 0.7 Å of both atoms' shortest: Ag–O 0.9 per nm² at 2.37 Å, Ag–Se 3.6 per nm² at 2.52–2.75 Å, Se–Bi 1.8 per nm² at 2.75–2.86 Å", "structure": {"cell_A": [[0.0, 6.701, 0.0], [-16.48, 0.0, 0.0], [0.0, 0.0, 56.0]], "symbols": "Bi O O Se Bi Bi O O Se Bi Bi O O Se Bi Bi O O Se Bi Bi O O Se Bi Bi O O Se Bi Bi O O Se Bi Bi O O Se Bi Bi O O Se Bi Bi O O Se Bi Bi O O Se Bi Bi O O Se Bi Bi O O Se Bi Bi O O Se Bi Bi O O Se Bi Bi O O Se Bi Bi O O Se Bi Bi O O Se Bi Bi O O Se Bi Bi O O Se Bi Bi O O Se Bi Bi O O Se Bi Bi O O Se Bi Bi O O Se Bi Bi O O Se Bi Bi O O Se Bi Bi O O Se Bi Se Al Se Al Se Ag Se Ag Se Al Se Al Se Ag Se Ag Se Al Se Al Se Ag Se Ag Se Al Se Al Se Ag Se Ag Se Al Se Al Se Ag Se Ag Se Al Se Al Se Ag Se Ag Se Al Se Al Se Ag Se Ag Se Al Se Al Se Ag Se Ag Se Al Se Al Se Ag Se Ag Se Al Se Al Se Ag Se Ag Se Al Se Al Se Ag Se Ag Se Al Se Al Se Ag Se Ag", "substrate_atoms": 135, "positions_from_the_learned_potential_A": [[-8.24, 0.8, 6.92], [-6.93, 5.79, 7.25], [-9.55, 5.79, 7.25], [-5.5, 2.23, 7.28], [-8.24, 4.15, 7.89], [-5.5, 6.31, 8.84], [-9.59, 4.52, 9.66], [-6.89, 4.52, 9.66], [-8.24, 1.18, 9.64], [-5.49, 2.85, 10.34], [-8.24, 5.12, 11.44], [-6.87, 3.41, 12.17], [-9.61, 3.41, 12.17], [-5.49, 0.05, 12.17], [-8.24, 1.69, 12.91], [-5.49, 3.99, 13.94], [-9.61, 2.28, 14.68], [-6.87, 2.28, 14.68], [-8.24, 5.63, 14.68], [-5.49, 0.57, 15.41], [-8.24, 2.87, 16.45], [-6.87, 1.15, 17.18], [-9.61, 1.15, 17.18], [-5.49, 4.5, 17.18], [-8.24, 6.14, 17.92], [-5.49, 1.74, 18.95], [-9.61, 0.03, 19.69], [-6.87, 0.03, 19.69], [-8.24, 3.38, 19.69], [-5.49, 5.01, 20.43], [-8.24, 0.61, 21.46], [-6.87, 5.6, 22.19], [-9.61, 5.6, 22.19], [-5.49, 2.25, 22.19], [-8.28, 3.92, 22.93], [-5.47, 6.18, 23.94], [-9.6, 4.51, 24.7], [-6.86, 4.49, 24.71], [-8.21, 1.12, 24.75], [-5.46, 2.77, 25.42], [-8.25, 4.92, 26.49], [-6.86, 3.28, 27.17], [-9.54, 3.27, 27.11], [-10.95, 0.08, 27.07], [-8.23, 1.57, 27.5], [-2.75, 0.8, 6.92], [-1.44, 5.79, 7.25], [-4.06, 5.79, 7.25], [-0.01, 2.23, 7.28], [-2.75, 4.15, 7.89], [-0.0, 6.31, 8.84], [-4.1, 4.52, 9.66], [-1.4, 4.52, 9.66], [-2.75, 1.18, 9.64], [-16.48, 2.85, 10.34], [-2.75, 5.12, 11.44], [-1.37, 3.41, 12.17], [-4.12, 3.41, 12.17], [-0.0, 0.05, 12.17], [-2.75, 1.69, 12.91], [-0.0, 3.99, 13.94], [-4.12, 2.28, 14.68], [-1.37, 2.28, 14.68], [-2.75, 5.63, 14.68], [-0.0, 0.57, 15.41], [-2.75, 2.87, 16.45], [-1.37, 1.15, 17.18], [-4.12, 1.15, 17.18], [-0.0, 4.5, 17.18], [-2.75, 6.14, 17.92], [-0.0, 1.74, 18.95], [-4.12, 0.03, 19.69], [-1.37, 0.03, 19.69], [-2.75, 3.38, 19.69], [0.0, 5.01, 20.43], [-2.75, 0.61, 21.46], [-1.37, 5.6, 22.19], [-4.12, 5.6, 22.19], [-0.0, 2.25, 22.19], [-2.72, 3.88, 22.91], [-16.44, 6.19, 23.95], [-4.11, 4.51, 24.66], [-1.37, 4.47, 24.7], [-2.74, 1.09, 24.77], [-0.03, 2.75, 25.49], [-2.71, 5.02, 26.44], [-1.37, 3.3, 27.14], [-4.08, 3.31, 27.02], [-5.42, 0.12, 27.32], [-2.8, 1.82, 27.85], [-13.74, 0.8, 6.92], [-12.43, 5.79, 7.25], [-15.05, 5.79, 7.25], [-10.99, 2.23, 7.28], [-13.74, 4.15, 7.89], [-10.99, 6.31, 8.84], [-15.08, 4.52, 9.66], [-12.39, 4.52, 9.66], [-13.73, 1.18, 9.64], [-10.99, 2.85, 10.34], [-13.73, 5.12, 11.44], [-12.36, 3.41, 12.17], [-15.11, 3.41, 12.17], [-10.99, 0.05, 12.17], [-13.73, 1.69, 12.91], [-10.99, 3.99, 13.94], [-15.11, 2.28, 14.68], [-12.36, 2.28, 14.68], [-13.73, 5.63, 14.68], [-10.99, 0.57, 15.41], [-13.73, 2.87, 16.45], [-12.36, 1.15, 17.18], [-15.11, 1.15, 17.18], [-10.99, 4.5, 17.18], [-13.73, 6.14, 17.92], [-10.99, 1.74, 18.95], [-15.11, 0.03, 19.69], [-12.36, 0.03, 19.69], [-13.73, 3.38, 19.69], [-10.99, 5.01, 20.43], [-13.73, 0.61, 21.46], [-12.36, 5.6, 22.19], [-15.11, 5.6, 22.19], [-10.99, 2.25, 22.19], [-13.72, 3.87, 22.92], [-11.04, 6.2, 24.0], [-15.11, 4.46, 24.72], [-12.39, 4.49, 24.71], [-13.75, 1.06, 24.6], [-11.0, 2.77, 25.53], [-13.77, 4.88, 26.49], [-12.42, 3.23, 27.14], [-15.07, 3.19, 27.12], [-0.01, 6.48, 27.3], [-13.71, 1.55, 27.63], [-0.23, 3.98, 49.08], [-1.87, 2.83, 47.95], [-7.54, 2.77, 48.36], [-4.04, 6.25, 47.45], [-3.57, 3.96, 46.79], [-5.98, 2.87, 46.27], [-4.94, 0.52, 45.43], [-1.76, 3.85, 44.89], [-6.93, 3.64, 43.91], [-3.56, 0.37, 43.49], [-3.27, 4.81, 42.83], [-5.28, 3.66, 42.17], [-4.71, 1.42, 41.68], [-1.49, 4.76, 40.89], [-0.74, 2.33, 40.17], [-3.09, 1.25, 39.6], [-2.71, 5.52, 38.65], [-4.84, 4.48, 38.23], [-4.54, 2.22, 37.57], [-6.56, 1.07, 36.91], [-0.49, 3.29, 36.42], [-2.76, 2.17, 35.63], [-7.51, 1.97, 34.91], [-4.32, 5.37, 34.41], [-4.02, 2.94, 33.48], [-6.07, 1.81, 32.99], [-0.28, 4.18, 32.11], [-2.36, 2.99, 31.75], [-7.23, 2.83, 31.17], [-0.19, 4.45, 29.17], [-3.12, 4.01, 29.76], [-5.63, 3.55, 29.15], [-5.72, 6.22, 49.08], [-7.36, 5.06, 47.95], [-13.04, 5.01, 48.36], [-9.53, 1.78, 47.45], [-9.07, 6.19, 46.79], [-11.47, 5.11, 46.27], [-10.43, 2.75, 45.43], [-7.26, 6.09, 44.89], [-12.42, 5.88, 43.91], [-9.06, 2.6, 43.49], [-8.76, 0.34, 42.83], [-10.78, 5.89, 42.17], [-10.2, 3.65, 41.68], [-6.98, 0.3, 40.89], [-6.24, 4.56, 40.17], [-8.59, 3.49, 39.6], [-8.2, 1.05, 38.65], [-10.33, 0.01, 38.23], [-10.04, 4.45, 37.57], [-12.05, 3.3, 36.91], [-5.98, 5.53, 36.42], [-8.25, 4.41, 35.63], [-13.0, 4.2, 34.91], [-9.9, 1.04, 34.27], [-9.51, 5.23, 33.46], [-11.67, 4.32, 32.91], [-5.76, 6.23, 32.33], [-7.84, 5.08, 31.77], [-12.98, 5.36, 31.19], [-5.26, 6.37, 29.8], [-8.53, 5.82, 29.68], [-11.14, 5.84, 29.51], [-11.21, 1.75, 49.08], [-12.85, 0.6, 47.95], [-2.05, 0.54, 48.36], [-15.02, 4.02, 47.45], [-14.56, 1.72, 46.79], [-0.49, 0.64, 46.27], [-15.93, 4.98, 45.43], [-12.75, 1.62, 44.89], [-1.43, 1.41, 43.91], [-14.55, 4.84, 43.49], [-14.26, 2.57, 42.83], [-16.27, 1.43, 42.17], [-15.69, 5.88, 41.68], [-12.47, 2.53, 40.89], [-11.73, 0.09, 40.17], [-14.08, 5.72, 39.6], [-13.69, 3.29, 38.65], [-15.82, 2.25, 38.23], [-15.53, 6.68, 37.57], [-1.06, 5.54, 36.91], [-11.47, 1.06, 36.42], [-13.75, 6.64, 35.63], [-2.02, 6.44, 34.91], [-15.43, 3.32, 34.25], [-15.09, 0.78, 33.54], [-0.67, 6.38, 32.93], [-11.39, 2.03, 32.32], [-13.48, 0.91, 31.77], [-2.05, 0.68, 31.25], [-9.38, 1.22, 30.93], [-14.43, 2.36, 30.16], [-16.46, 0.8, 29.7]], "relaxed_positions_A": [[-8.24, 0.8, 6.92], [-6.93, 5.79, 7.25], [-9.55, 5.79, 7.25], [-5.5, 2.23, 7.28], [-8.24, 4.15, 7.89], [-5.5, 6.31, 8.84], [-9.59, 4.52, 9.66], [-6.89, 4.52, 9.66], [-8.24, 1.18, 9.64], [-5.49, 2.85, 10.34], [-8.24, 5.12, 11.44], [-6.87, 3.41, 12.17], [-9.61, 3.41, 12.17], [-5.49, 0.05, 12.17], [-8.24, 1.69, 12.91], [-5.49, 3.99, 13.94], [-9.61, 2.28, 14.68], [-6.87, 2.28, 14.68], [-8.24, 5.63, 14.68], [-5.49, 0.57, 15.41], [-8.24, 2.87, 16.45], [-6.87, 1.15, 17.18], [-9.61, 1.15, 17.18], [-5.49, 4.5, 17.18], [-8.24, 6.14, 17.92], [-5.49, 1.74, 18.95], [-9.61, 0.03, 19.69], [-6.87, 0.03, 19.69], [-8.24, 3.38, 19.69], [-5.49, 5.01, 20.43], [-8.24, 0.61, 21.46], [-6.87, 5.6, 22.19], [-9.61, 5.6, 22.19], [-5.49, 2.25, 22.19], [-8.28, 3.93, 22.96], [-5.47, 6.18, 23.94], [-9.6, 4.52, 24.71], [-6.86, 4.5, 24.71], [-8.21, 1.13, 24.77], [-5.46, 2.78, 25.44], [-8.24, 4.93, 26.5], [-6.85, 3.3, 27.16], [-9.54, 3.28, 27.12], [-10.94, 0.09, 27.09], [-8.22, 1.59, 27.53], [-2.75, 0.8, 6.92], [-1.44, 5.79, 7.25], [-4.06, 5.79, 7.25], [-0.01, 2.23, 7.28], [-2.75, 4.15, 7.89], [-0.0, 6.31, 8.84], [-4.1, 4.52, 9.66], [-1.4, 4.52, 9.66], [-2.75, 1.18, 9.64], [-16.48, 2.85, 10.34], [-2.75, 5.12, 11.44], [-1.37, 3.41, 12.17], [-4.12, 3.41, 12.17], [0.0, 0.05, 12.17], [-2.75, 1.69, 12.91], [0.0, 3.99, 13.94], [-4.12, 2.28, 14.68], [-1.37, 2.28, 14.68], [-2.75, 5.63, 14.68], [0.0, 0.57, 15.41], [-2.75, 2.87, 16.45], [-1.37, 1.15, 17.18], [-4.12, 1.15, 17.18], [0.0, 4.5, 17.18], [-2.75, 6.14, 17.92], [0.0, 1.74, 18.95], [-4.12, 0.03, 19.69], [-1.37, 0.03, 19.69], [-2.75, 3.38, 19.69], [0.0, 5.01, 20.43], [-2.75, 0.61, 21.46], [-1.37, 5.6, 22.19], [-4.12, 5.6, 22.19], [0.0, 2.25, 22.19], [-2.73, 3.9, 22.93], [-16.45, 6.2, 23.94], [-4.11, 4.52, 24.66], [-1.38, 4.47, 24.71], [-2.73, 1.08, 24.75], [-0.04, 2.76, 25.51], [-2.71, 5.06, 26.44], [-1.36, 3.32, 27.16], [-4.06, 3.33, 27.0], [-5.43, 0.13, 27.33], [-2.79, 1.87, 27.9], [-13.74, 0.8, 6.92], [-12.43, 5.79, 7.25], [-15.05, 5.79, 7.25], [-10.99, 2.23, 7.28], [-13.74, 4.15, 7.89], [-10.99, 6.31, 8.84], [-15.08, 4.52, 9.66], [-12.39, 4.52, 9.66], [-13.73, 1.18, 9.64], [-10.99, 2.85, 10.34], [-13.73, 5.12, 11.44], [-12.36, 3.41, 12.17], [-15.11, 3.41, 12.17], [-10.99, 0.05, 12.17], [-13.73, 1.69, 12.91], [-10.99, 3.99, 13.94], [-15.11, 2.28, 14.68], [-12.36, 2.28, 14.68], [-13.73, 5.63, 14.68], [-10.99, 0.57, 15.41], [-13.73, 2.87, 16.45], [-12.36, 1.15, 17.18], [-15.11, 1.15, 17.18], [-10.99, 4.5, 17.18], [-13.73, 6.14, 17.92], [-10.99, 1.74, 18.95], [-15.11, 0.03, 19.69], [-12.36, 0.03, 19.69], [-13.73, 3.38, 19.69], [-10.99, 5.01, 20.43], [-13.73, 0.61, 21.46], [-12.36, 5.6, 22.19], [-15.11, 5.6, 22.19], [-10.99, 2.25, 22.19], [-13.72, 3.89, 22.94], [-11.04, 6.2, 24.0], [-15.11, 4.46, 24.72], [-12.39, 4.5, 24.72], [-13.75, 1.05, 24.59], [-10.99, 2.77, 25.54], [-13.77, 4.89, 26.49], [-12.42, 3.25, 27.15], [-15.06, 3.2, 27.12], [-0.02, 6.48, 27.3], [-13.7, 1.56, 27.64], [-0.22, 3.99, 49.1], [-1.86, 2.83, 47.97], [-7.53, 2.78, 48.38], [-4.03, 6.25, 47.46], [-3.57, 3.96, 46.81], [-5.97, 2.88, 46.29], [-4.93, 0.52, 45.45], [-1.75, 3.86, 44.91], [-6.92, 3.65, 43.93], [-3.56, 0.37, 43.51], [-3.26, 4.81, 42.85], [-5.28, 3.66, 42.19], [-4.7, 1.42, 41.69], [-1.48, 4.77, 40.91], [-0.74, 2.33, 40.19], [-3.09, 1.26, 39.62], [-2.7, 5.52, 38.67], [-4.83, 4.48, 38.25], [-4.54, 2.22, 37.59], [-6.55, 1.07, 36.93], [-0.48, 3.3, 36.43], [-2.75, 2.18, 35.65], [-7.5, 1.97, 34.93], [-4.31, 5.38, 34.42], [-4.02, 2.93, 33.49], [-6.08, 1.8, 33.0], [-0.27, 4.19, 32.1], [-2.36, 3.0, 31.78], [-7.25, 2.81, 31.19], [-0.18, 4.5, 29.21], [-3.14, 4.0, 29.78], [-5.66, 3.54, 29.19], [-5.71, 6.22, 49.1], [-7.35, 5.07, 47.97], [-13.03, 5.01, 48.38], [-9.52, 1.78, 47.46], [-9.06, 6.19, 46.81], [-11.47, 5.11, 46.29], [-10.43, 2.75, 45.45], [-7.25, 6.09, 44.91], [-12.41, 5.88, 43.93], [-9.05, 2.61, 43.51], [-8.76, 0.34, 42.85], [-10.77, 5.9, 42.19], [-10.19, 3.65, 41.69], [-6.97, 0.3, 40.91], [-6.23, 4.56, 40.19], [-8.58, 3.49, 39.62], [-8.19, 1.06, 38.67], [-10.32, 0.02, 38.25], [-10.03, 4.45, 37.59], [-12.04, 3.31, 36.93], [-5.97, 5.53, 36.43], [-8.25, 4.41, 35.65], [-13.0, 4.21, 34.93], [-9.89, 1.05, 34.29], [-9.51, 5.23, 33.47], [-11.67, 4.32, 32.93], [-5.76, 6.22, 32.34], [-7.84, 5.07, 31.78], [-12.98, 5.36, 31.19], [-5.32, 6.39, 29.8], [-8.54, 5.8, 29.69], [-11.15, 5.88, 29.53], [-11.21, 1.75, 49.1], [-12.85, 0.6, 47.97], [-2.04, 0.54, 48.38], [-15.02, 4.02, 47.46], [-14.55, 1.72, 46.81], [-0.48, 0.64, 46.29], [-15.92, 4.99, 45.45], [-12.74, 1.62, 44.91], [-1.43, 1.41, 43.93], [-14.54, 4.84, 43.51], [-14.25, 2.58, 42.85], [-16.26, 1.43, 42.19], [-15.69, 5.89, 41.69], [-12.47, 2.53, 40.91], [-11.72, 0.1, 40.19], [-14.07, 5.72, 39.62], [-13.69, 3.29, 38.67], [-15.82, 2.25, 38.25], [-15.52, 6.69, 37.59], [-1.06, 5.54, 36.93], [-11.47, 1.06, 36.43], [-13.74, 6.64, 35.65], [-2.01, 6.44, 34.93], [-15.43, 3.34, 34.26], [-15.09, 0.78, 33.56], [-0.67, 6.39, 32.94], [-11.39, 2.03, 32.33], [-13.48, 0.91, 31.79], [-2.03, 0.69, 31.25], [-9.41, 1.22, 30.92], [-14.44, 2.34, 30.17], [-16.44, 0.77, 29.7]], "largest_force_eV_per_A": 0.054}, "notes_on_the_results": {"warnings": ["The slab of AgAlSe₂ carries a field, by which its levels are put 0.16 eV higher at the interface than in its middle. The values are less sure for that.", "The joined cell has rearranged, moving an atom of Ag in AgAlSe₂ by 2.1 Å, and another search could end elsewhere.", "The comparison with measurements had no search of the whole zone, and took every spin–orbit shift from r²SCAN, so it doesn't test how the edges of Bi₂O₂Se are found here."]}, "run_times": ["structure search with the learned potential PET-MAD and D3 (231 atoms): 649 s on 16 vCPUs (AMD EPYC).", "r²SCAN+rVV10 potentials and edges of a bulk crystal in our DFT code, 2 runs (5 to 8 atoms): 5 to 6 s each on 16 vCPUs (AMD EPYC).", "HSE06 band edges of a bulk crystal in our DFT code, 2 runs (5 to 8 atoms): 6 to 9 s each on 16 vCPUs (AMD EPYC).", "r²SCAN+rVV10 relaxation of a slab in our DFT code, 2 runs (231 atoms): 756 to 764 s each on 60 vCPUs (Intel Xeon).", "r²SCAN+rVV10 single point of a slab in our DFT code, 2 runs (231 atoms): 275 to 389 s each on 60 vCPUs (Intel Xeon).", "r²SCAN+rVV10 relaxation of a slab in our DFT code, 3 runs (96 to 135 atoms): 139 to 344 s each on 16 vCPUs (AMD EPYC, Intel Xeon).", "r²SCAN+rVV10 single point of a slab in our DFT code, 3 runs (96 to 135 atoms): 100 to 368 s each on 16 vCPUs (AMD EPYC, Intel Xeon).", "HSE06 band edges of Bi₂O₂Se, at listed points and over the zone, in our DFT code (5 atoms): 14 s on 16 vCPUs (AMD EPYC).", "HSE06 band edges of Bi₂O₂Se over the zone, without and with spin–orbit coupling, each started from r²SCAN, in our DFT code (5 atoms): 34 s on 16 vCPUs (Intel Xeon).", "HSE06 band edges of AgAlSe₂, at listed points and over the zone, in our DFT code (8 atoms): 15 s on 16 vCPUs (AMD EPYC)."]}